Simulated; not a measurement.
{"reaction": "YCl3 + Al(C2H5)3 → Y(C2H5)Cl2 + Al(C2H5)2Cl", "what": "Exchange of ligands in the gas: Cl on Y changes places with C2H5 on the Al of Al(C2H5)3.", "about": "One reaction of two uncharged molecules in the gas. The first is a precursor for atomic layer or chemical vapour deposition, a fragment of one or the product of its earlier exchanges, and the other a co-reactant, etchant, by-product or radical that it may meet. Such reactions run where doses overlap, and are only analogues of those on a surface. The reaction was listed by rule, so the same pair may react faster in another way, and its molecules may never have been made. Each is taken as a monomer, though some, such as BH3 and many of Al's, dimerise. Formulas show which atoms are joined, and no multiple bonds.", "method": {"program": "PySCF 2.15.1, in Gaussian basis sets with density fitting. Elements beyond Kr have scalar-relativistic core potentials, and lighter ones no relativity.", "search": "The learned potential OrbMol-v2 searched each molecule's shapes, conformers and spins. It sought the path from random guesses with the bonds half made, and by drawing the free molecules together, and followed each saddle down on both sides. Isomers of one complex are taken to interconvert freely.", "structures": "The lowest few forms of each molecule and the lowest path's saddles were relaxed in ωB97X-D3(BJ), in def2-TZVP with def2-SVP on C and H. So were that path's intermediates, and the reactants' complex and the deepest one where the potential binds them by over 34 kJ/mol, in one whole spin. That functional also gave the harmonic vibrations (by finite differences), the dipoles, the Mayer bond orders and the Hirshfeld charges, whose free atoms are spherical, spin-restricted Hartree–Fock ones.", "energies": "Single points on those structures in def2-TZVPD, with no counterpoise correction. ωB97M-V is the main method, and each molecule has the spin that is lowest in it. Open shells are unrestricted, and so is a singlet saddle, pair's complex or molecule with a partly filled d shell, where ωB97X-D3(BJ) finds that lower. Those states were tested for stability only in that functional, from which the others start. The d⁰ molecules of Cr, Ru and Os were tested too, unless a doubt says otherwise, but are taken as open shells only where all four functionals prefer that by 8 kJ/mol or more, since exact exchange favours it. Other singlet molecules are restricted and untested. r²SCAN has no exact exchange, and usually puts barriers too low. Spin–orbit coupling is left out, but for the levels of free O, OH and halogen atoms, which are from separate first-order PBE0 runs in our DFT code.", "CCSD(T)": "On restricted Hartree–Fock orbitals with a frozen core, in def2-TZVPP, plus MP2's change on going to def2-QZVPP. It isn't extrapolated to a complete basis. Transition metals' outer s and p shells, and the d shells of Ga to Br and In to I, are correlated in these valence bases with no counterpoise correction, which overbinds their saddles and complexes (by up to 26 kJ/mol, or 39%, in a few tests in MP2).", "thermal_terms": "Ideal gases at 1 bar, of rigid rotors with unscaled harmonic vibrations, each in one conformer. The entropy of modes under about 100 cm⁻¹ is damped by Grimme's formula. All the methods share these terms.", "rates": "Transition-state theory from the free reactants over each saddle, with Eckart's tunnelling. That is in series with their meeting, as hard spheres 5 Å across, and with the products' parting, by detailed balance with such a meeting (or for a single product, with its falling apart at kT/h). They're forward rates, in the limit of high pressure, with any complex in a steady state. An error of 10 kJ/mol changes one eightfold at 300 °C. The shared entropies' error can be tenfold too, and isn't in the spread."}, "known_errors": ["Against measurements on small molecules, ωB97M-V missed three of our five marks. Its reaction enthalpies are off by 7 kJ/mol on average (8%) in 27 cases with no transition metal, which passed, and by 20 (24%) in 14 with one, which missed. Its 16 rates of abstraction are off threefold on average, which passed. Its 12 other rates are off twentyfold, and their changes between like cases by 106%, which missed. The worst are its only two of transition metals: Ti(NMe2)4 with NH3 is ten million times too slow, for no known reason, and Fe(CO)4 with H2, which changes spin, 20,000 times too fast. Its 20 activation energies are off by 7 kJ/mol (42%), which missed. In that order CCSD(T), which lacks that Ti case, is off by 6%, 16%, elevenfold, eightfold and 21%. Four more cases have no calculated rate. Nearly all the rates are of silanes and germanes, and none is of Mo, W, Ru, Rh or Ir, nor of an exchange between centres, a silylation, an addition to an oxo or a transfer of O.", "In 47 random cases with a rate, most of them small, a separate search from other random starts gave one over ten times higher in 1 (2%), by 300,000 times, and over ten times lower in 2.", "DFT refines only the potential's lowest saddle for a stage, unless that fails. "], "molecules": {"YCl3": {"spin": "singlet", "reacting_bonds": ["Y–Cl 2.43 Å, order 1.02"], "charges_e": ["Y +0.87"], "dipole_D": 0.06, "symmetry_number": 6}, "Al(C2H5)3": {"spin": "singlet", "reacting_bonds": ["Al–C 1.96 Å, order 1.03"], "charges_e": ["Al +0.57"], "dipole_D": 0.0, "symmetry_number": 3}, "Y(C2H5)Cl2": {"spin": "singlet", "reacting_bonds": ["Y–C 2.28 Å, order 0.93"], "charges_e": ["Y +0.78"], "dipole_D": 3.0, "symmetry_number": 1}, "Al(C2H5)2Cl": {"spin": "singlet", "reacting_bonds": ["Al–Cl 2.11 Å, order 1.14"], "charges_e": ["Al +0.56"], "dipole_D": 2.16, "symmetry_number": 2}}, "reaction_enthalpy_at_298_K_kJ_mol": {"ωB97M-V": 48.4, "PW6B95-D3(BJ)": 46.4, "PBE0-D3(BJ)": 47.4, "r²SCAN-D4": 45.2, "CCSD(T)": 46.8, "range": "3.2 kJ/mol, 7% of their mean size", "signs": "agree"}, "of_which_zero_point_kJ_mol": -1.9, "reaction_entropy_at_298_K_J_mol_K": 14.2, "ωB97M-V_reaction_free_energy_at_1_bar_kJ_mol": {"100 °C": 42.9, "200 °C": 41.1, "300 °C": 39.3, "400 °C": 37.3}, "paths": [{"whole_spin": "singlet", "tries": 88, "path": "The lowest found. A lower one may exist.", "stages": [{"no_barrier": "On the potential the free reactants can fall together into an intermediate with both the old and the new bonds with no barrier. ωB97X-D3(BJ) single points at 26 places on that approach, from +6 to -197 kJ/mol over those molecules in their lowest spins, show none over 4 kJ/mol, though one between two of them wouldn't show, and that functional and basis tend to bind more than ωB97M-V does."}, {"no_barrier": "On the potential the free products can fall together into an intermediate with both the old and the new bonds with no barrier. ωB97X-D3(BJ) single points at 24 places on that approach, from +3 to -251 kJ/mol over those molecules in their lowest spins, show none over 4 kJ/mol, though one between two of them wouldn't show, and that functional and basis tend to bind more than ωB97M-V does."}], "lowest_complexes_found": [{"what": "an intermediate with both the old and the new bonds", "enthalpy_over_the_free_reactants_at_298_K_kJ_mol": {"ωB97M-V": -148.5, "PW6B95-D3(BJ)": -157.9, "PBE0-D3(BJ)": -150.7, "r²SCAN-D4": -149.4, "range": "9.4 kJ/mol, 6% of their mean size", "signs": "agree"}, "entropy_at_298_K_J_mol_K": -200.7, "parting": ["Y–Cl 2.58 Å, order 0.61", "Al–C 2.09 Å, order 0.67"], "forming": ["Y–C 2.48 Å, order 0.41", "Al–Cl 2.34 Å, order 0.55"], "other_bonds_between_the_two": ["Y–C 2.78 Å, order 0.18"], "charge_on_the_first_reactants_atoms_e": -0.14}]}], "rates": {"no_saddle": "The methods enter only by the reaction's free energy, so their agreement says nothing of the rate's error.", "°C": [100, 200, 300, 400], "log10_rate_constant_cm3_per_molecule_and_s": {"ωB97M-V": [-15.6, -14.1, -13.1, -12.4], "PW6B95-D3(BJ)": [-15.3, -13.9, -12.9, -12.2], "PBE0-D3(BJ)": [-15.5, -14.0, -13.0, -12.3], "r²SCAN-D4": [-15.1, -13.7, -12.8, -12.1], "CCSD(T)": [-15.4, -13.9, -12.9, -12.2], "range": [0.5, 0.4, 0.3, 0.3]}, "ωB97M-V_log10_chance_per_collision": [-6.0, -4.5, -3.6, -2.9], "ωB97M-V_limited_at_300_°C_by": "the products' parting, so this is only a ceiling, and the need to line up can make the real rate far lower"}, "doubts": ["Some of these results are doubtful; see the notes after them."], "notes_on_the_results": {"doubts": ["At 100 °C and 1 bar a complex's free energy in ωB97M-V is 74 kJ/mol under both the free reactants' and the products'. So once collisions have cooled it the pair can be held there, and the products may come far more slowly than this rate, which counts only free reactants."]}, "run_times": ["search over shapes, conformers and spins, with the learned potential OrbMol-v2, 4 runs (4 to 22 atoms): 12 to 98 s each on 4 vCPUs (AMD EPYC, Intel Xeon).", "ωB97X-D3(BJ) relaxations and vibrations, and single points in four functionals, in PySCF, 4 runs (4 to 22 atoms): 78 to 856 s each on 8 vCPUs (AMD EPYC).", "search for a reaction's path, with the learned potential OrbMol-v2 (26 atoms): 836 s on 16 vCPUs (AMD EPYC).", "ωB97X-D3(BJ) single points along a path, in PySCF, 2 runs (26 atoms): 373 to 961 s each on 16 vCPUs (AMD EPYC).", "ωB97X-D3(BJ) relaxation of a complex, its vibrations, and single points in four functionals, in PySCF (26 atoms): 3,236 s on 16 vCPUs (AMD EPYC).", "CCSD(T) in a triple-zeta basis, and MP2 in that and a quadruple-zeta one, in PySCF, 2 runs (4 to 10 atoms): 117 to 549 s each on 8 vCPUs (AMD EPYC).", "CCSD(T) in a triple-zeta basis, and MP2 in that and a quadruple-zeta one, in PySCF (22 atoms): 1,993 s on 32 vCPUs (AMD EPYC).", "CCSD(T) in a triple-zeta basis, and MP2 in that and a quadruple-zeta one, in PySCF (16 atoms): 795 s on 16 vCPUs (AMD EPYC)."]}